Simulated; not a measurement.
{"formula": "Cs2SrCd2O4", "space_group": "C2/m", "property": "Bader charges", "method": {"name": "r²SCAN, with Bader's analysis of the density", "program": "our DFT code", "known_error": "In our tests on over 100 crystals, our DFT code's and VASP's mean charges of an element differed by 0.01 e in the median, and by about 0.3 e at most, in perchlorates, where our DFT code's match a calculation with all the electrons."}, "notes": ["Sites are numbered by element in the order of the structure's list, and are given only where an element's atoms differ by 0.05 e or more.", "A Bader charge is not an oxidation state: in a salt it's usually smaller, and in an alloy it also counts how the atoms share the space.", "Our own script averages the atoms' charges, and gives any maximum of the density on a bond between two like atoms of a non-metal or metalloid to those atoms.", "The remaining notes are on the crystal's structure and ground state.", "The gap of an oxide of Zn, Cd, In or tetravalent Sn in r²SCAN is often half the real one."], "structure": {"cell": {"a": 13.7, "b": 3.87, "c": 9.686, "beta": 131.66}, "sites": [["Cs", "4i", 0.1665, 0, 0.7686], ["Sr", "2a", 0, 0, 0], ["Cd", "4i", 0.3668, 0, 0.6347], ["O", "4i", 0.217, 0, 0.338], ["O", "4i", 0.4412, 0, 0.1097]], "relaxed_in": "r²SCAN", "starting_structure": "a guess, made by putting other elements into another crystal's structure, and relaxing or resizing it with learned potentials"}, "values": {"mean_charges_e": {"Cs": 0.8, "Sr": 1.58, "Cd": 1.05, "O": -1.32}, "charges_of_unlike_sites_e": {"O1": -1.29, "O2": -1.35}, "mean_basin_volumes_Å3": {"Cs": 34.7, "Sr": 17.1, "Cd": 19.8, "O": 16.4}}, "ground_state": {"method": "r²SCAN", "program": "our DFT code", "energy_above_hull_meV_per_atom": 0, "magnetic_order": "none"}, "run_times": {"this_property": ["Our DFT code, r²SCAN single point with Bader charges (9 atoms, 225 k-points): 28 s on 4 vCPUs (Intel Xeon)."]}}